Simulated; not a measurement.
{"material": "P2₁/c SrBiO₃(010) on F-43m LiAlSi(110)", "family": "junctions of semiconductors and insulators", "design": {"substrate": "LiAlSi", "film": "SrBiO3", "fit": 1}, "method": "One abrupt interface between two stoichiometric slabs in vacuum, at 0 K, with the film strained to the substrate. Indices are on the axes of each space group's standard setting. Each crystal was relaxed beforehand in r²SCAN+rVV10 in VASP. The learned potential PET-MAD ranked its faces and endings, and with D3 chose the arrangement, and but for magnetic metals and some other magnets set the film's thinning and inner displacements and each slab's far face, which DFT holds as they are. r²SCAN+rVV10 in our DFT code (PAW, 480 eV, dipole correction) relaxed up to 6 Å on each side of the interface, and the same atoms of each slab alone, for up to three pairs of endings. The values are those of the pair with the highest work of separation less the cost of its two cuts, which is the potential's less what the bare slabs gain in DFT. Band edges are those of the unstrained bulk crystals in HSE06, plus any spin–orbit shift from r²SCAN in VASP, lined up by the atoms' potentials in each slab's middle, and followed to the interface along any field there.", "check_against_measurements": {"summary": "The valence offsets were compared with published measurements on 103 pairs, whatever face was measured, and the conduction offsets on 40, many of them derived from measured gaps. They were 0.91 and 0.93 eV off (root mean square). Half of the valence offsets were within 0.38 eV, but 19 missed by over 1 eV, and the worst by 3.9 eV. Sorted afterwards, those with a face that is said to be made neutral by a partly filled plane, or with a warning of a field, did no better than predicting no change, and those with a gap of over 6 eV were about 1.2 eV off. The work and the dipole are unchecked. About a fifth of the library was added after this comparison: most of its magnets, ordered alloys and semimetals, every crystal of over 24 atoms, and those with Pr, Nd or a noble gas.", "properties": {"valence offset": {"bar": "missed, with a mean error in a change of 0.92 eV, against a bar of 0.35 and 1.76 for predicting no change", "least_change_taken_as_resolved": "0.95 eV"}, "conduction offset": {"bar": "missed, with a mean error in a change of 0.70 eV, against a bar of 0.35 and 1.42 for predicting no change", "least_change_taken_as_resolved": "0.95 eV"}}}, "known_limit": "Our DFT code often warns that a k-mesh, which is shifted off Γ, lacks the crystal's symmetry. For 107 bulk crystals with that warning, the HSE06 gaps were within 0.1 eV of VASP's. Its effect on the slabs is untested.", "warnings": ["Spin–orbit coupling may close or invert SrBiO₃'s gap, which these edges don't allow for, so they may be out by a few tenths of an eV.", "Nothing tests how far the two crystals would react in time, or whether this interface could be grown. Other faces, endings or oxygen contents can give very different values."], "caution": "Some of these results are doubtful; see the notes after them.", "substrate": {"formula": "LiAlSi", "space_group": "F-43m", "lattice_lengths_A": [5.909, 5.909, 5.909], "face": "(110)", "cells_in_the_ending": 1, "outer_planes_before_relaxing": "LiAlSi, LiAlSi at 2.1 Å", "on_the_relaxed_bare_face": "each element's outermost atom lies at a depth of 0.0 Å for Li, 0.3 Å for Si and 0.8 Å for Al", "hse06_gap_eV": 0.46, "r2scan_rvv10_gap_without_spin_orbit_coupling_eV": 0.27, "spin_orbit_coupling_included": false, "bare_ionisation_energy_eV": 4.07, "bare_electron_affinity_eV": 3.6}, "film": {"formula": "SrBiO3", "space_group": "P2_1/c", "lattice_lengths_A": [5.937, 6.121, 10.35], "face": "(010)", "cells_in_the_ending": 1, "outer_planes_before_relaxing": "O₂, SrO at 1.0 Å, Bi₂O at 1.4 Å, Sr at 1.6 Å", "on_the_relaxed_bare_face": "each element's outermost atom lies at a depth of 0.0 Å for O, 0.7 Å for Sr and 0.8 Å for Bi", "note": "The lattice lengths are the unstrained crystal's, and the bare levels the strained film's.", "hse06_gap_eV": 1.09, "r2scan_rvv10_gap_without_spin_orbit_coupling_eV": 0.68, "spin_orbit_coupling_included": true, "bare_ionisation_energy_eV": 5.32, "bare_electron_affinity_eV": 4.23}, "fit": "1 cell of SrBiO₃(010) on 2 of LiAlSi(110), with [100] along [001], in 49.4 Å² and 146 atoms; the film is strained by −0.5% and −1.4% in the plane and +0.8% along its normal", "values": {"valence_offset_eV": -0.95, "conduction_offset_eV": -0.33, "work_of_separation_J_per_m2": 3.07, "shortest_distance_across_A": 1.69, "interface_dipole_eV": 0.31, "alignment": "staggered (type II), with the lower conduction edge in SrBiO₃ and the higher valence edge in LiAlSi"}, "standard_errors": {"valence_offset_eV": 0.2, "conduction_offset_eV": 0.2, "interface_dipole_eV": 0.2}, "definitions": {"valence_offset_eV": "The film's valence edge less the substrate's.", "conduction_offset_eV": "The film's conduction edge less the substrate's.", "work_of_separation_J_per_m2": "The energy to part the interface into two relaxed slabs, with the film still strained.", "shortest_distance_across_A": "The shortest distance between an atom of the substrate and one of the film.", "interface_dipole_eV": "How far joining raises the film's levels against the substrate's, from where a common vacuum level puts them.", "standard_errors": "Rough allowances for tied endings, a field in a slab, charge in r²SCAN's bands or a semimetal's gap on the k-mesh. They aren't statistical, and leave out the method's own error."}, "search": ["the learned potential PET-MAD, with D3's dispersion, relaxed 32 placings of 2 pairs of endings, and has a work of separation of 3.30 J/m² for this one", "LiAlSi ends, before relaxing and in one cell of its face, in LiAlSi, LiAlSi at 2.1 Å", "SrBiO₃ ends, before relaxing and in one cell of its face, in O₂, SrO at 1.0 Å, Bi₂O at 1.4 Å, Sr at 1.6 Å"], "other_endings": ["in the same DFT with SrBiO₃ ending in O, O at 0.6 Å, SrO at 1.6 Å, Bi₂O at 2.0 Å (the cut goes through a plane of O₂, and leaves it partly filled, with O), which ranks 0.28 J/m² behind: valence offset −0.84 eV, conduction offset −0.21 eV, dipole +0.46 eV and work of separation 2.81 J/m², with a bare ionisation energy of 5.36 eV for SrBiO₃ and O–Si nearest across (its joined cell's furthest atom, of O, moved 2.20 Å; less sure, for a field in a slab, charge in r²SCAN's own bands, a rearranged joined cell and the start of a reaction or of mixing)"], "bonding": "shortest distance across 1.69 Å (O–Si, the film's atom first); contacts within 1.17 times their covalent radii and 0.7 Å of both atoms' shortest: O–Si 2.0 per nm² at 1.69 Å, O–Al 4.1 per nm² at 1.77 Å, O–Li 8.1 per nm² at 1.86–1.97 Å", "structure": {"cell_A": [[0.0, 5.909, 0.0], [-8.356, 0.0, 0.0], [0.0, 0.0, 60.48]], "symbols": "Li Al Si Li Al Si Li Al Si Li Al Si Li Al Si Li Al Si Li Al Si Li Al Si Li Al Si Li Al Si Li Al Si Li Al Si Li Al Si Li Al Si Li Al Si Li Al Si Li Al Si Li Al Si Li Al Si Li Al Si Li Al Si Li Al Si O O Sr O Bi Bi O Sr O O O O Sr O Bi Bi O Sr O O O O Sr O Bi Bi O Sr O O O O Sr O Bi Bi O Sr O O O O Sr O Bi Bi O Sr O O O O Sr O Bi Bi O Sr O O O O Sr O Bi Bi O Sr O O O O Sr O Bi Bi O Sr O O", "substrate_atoms": 66, "positions_from_the_learned_potential_A": [[-4.18, 0.16, 6.94], [-8.35, 3.34, 7.73], [-2.09, 4.47, 7.19], [-2.09, 2.92, 9.4], [-2.08, 5.86, 9.3], [-8.35, 1.43, 9.33], [-4.18, 0.01, 11.43], [-4.18, 2.97, 11.42], [-2.09, 4.44, 11.45], [-2.09, 2.95, 13.51], [-2.09, 0.0, 13.51], [-4.18, 1.48, 13.51], [-0.0, 5.91, 15.6], [-4.18, 2.95, 15.6], [-2.09, 4.43, 15.6], [-2.09, 2.95, 17.69], [-2.09, 0.0, 17.69], [-4.18, 1.48, 17.69], [-4.18, 0.0, 19.78], [-0.0, 2.95, 19.78], [-2.09, 4.43, 19.78], [-2.09, 2.95, 21.87], [-2.09, 5.91, 21.87], [-0.0, 1.48, 21.87], [-4.19, 0.01, 23.98], [-4.19, 2.96, 23.98], [-2.09, 4.43, 23.9], [-2.09, 2.95, 26.03], [-2.09, 5.91, 25.98], [-4.18, 1.48, 26.04], [-3.78, 0.36, 28.63], [-4.25, 3.01, 28.15], [-2.11, 4.41, 28.02], [-8.35, 0.16, 6.94], [-4.18, 3.34, 7.73], [-6.27, 4.47, 7.19], [-6.27, 2.92, 9.4], [-6.26, 5.86, 9.3], [-4.17, 1.43, 9.33], [-8.36, 0.01, 11.43], [-8.35, 2.97, 11.42], [-6.27, 4.44, 11.45], [-6.27, 2.95, 13.51], [-6.27, 0.0, 13.51], [0.0, 1.48, 13.51], [-4.18, 5.91, 15.6], [0.0, 2.95, 15.6], [-6.27, 4.43, 15.6], [-6.27, 2.95, 17.69], [-6.27, 0.0, 17.69], [0.0, 1.48, 17.69], [0.0, 0.0, 19.78], [-4.18, 2.95, 19.78], [-6.27, 4.43, 19.78], [-6.27, 2.95, 21.87], [-6.27, 5.91, 21.87], [-4.18, 1.48, 21.87], [-8.34, 0.0, 23.97], [-8.35, 2.96, 23.97], [-6.27, 4.45, 23.93], [-6.26, 3.01, 26.09], [-6.26, 0.0, 26.12], [-8.35, 1.48, 26.0], [-0.37, 0.32, 28.56], [-8.3, 3.0, 28.08], [-6.27, 4.55, 28.17], [-4.43, 4.82, 53.54], [-8.33, 4.99, 53.46], [-2.23, 3.98, 52.88], [-6.52, 1.46, 52.92], [-0.07, 0.83, 52.46], [-4.37, 0.8, 52.78], [-2.15, 0.54, 52.37], [-6.37, 3.86, 52.44], [-0.46, 2.71, 51.58], [-3.75, 2.96, 51.2], [-8.08, 0.09, 50.59], [-4.66, 0.0, 50.75], [-2.29, 1.22, 49.89], [-6.3, 3.51, 49.86], [-4.29, 4.08, 49.57], [-0.14, 4.06, 49.53], [-2.32, 4.73, 49.24], [-6.33, 1.08, 49.21], [-3.9, 2.34, 48.38], [-0.64, 2.19, 48.24], [-4.82, 5.15, 47.79], [-8.08, 5.3, 47.66], [-2.24, 3.97, 46.8], [-6.53, 1.71, 46.74], [-0.16, 1.09, 46.47], [-4.33, 1.1, 46.47], [-2.14, 0.48, 46.2], [-6.43, 4.13, 46.15], [-0.59, 2.8, 45.29], [-3.84, 2.95, 45.16], [-8.03, 5.9, 44.71], [-4.77, 5.76, 44.57], [-2.25, 1.17, 43.71], [-6.32, 3.44, 43.66], [-4.33, 4.05, 43.39], [-0.16, 4.05, 43.39], [-2.35, 4.67, 43.12], [-6.42, 1.02, 43.07], [-3.9, 2.34, 42.21], [-0.64, 2.19, 42.07], [-4.82, 5.15, 41.63], [-8.08, 5.3, 41.49], [-2.24, 3.97, 40.63], [-6.53, 1.71, 40.57], [-0.16, 1.09, 40.31], [-4.33, 1.1, 40.31], [-2.14, 0.48, 40.04], [-6.43, 4.13, 39.98], [-0.59, 2.8, 39.12], [-3.84, 2.95, 38.99], [-8.03, 5.9, 38.54], [-4.77, 5.76, 38.4], [-2.25, 1.17, 37.54], [-6.32, 3.44, 37.49], [-4.33, 4.05, 37.22], [-0.16, 4.05, 37.22], [-2.35, 4.67, 36.95], [-6.42, 1.02, 36.9], [-3.9, 2.34, 36.04], [-0.64, 2.19, 35.9], [-4.82, 5.15, 35.46], [-8.08, 5.3, 35.32], [-2.22, 3.92, 34.46], [-6.43, 1.67, 34.36], [-0.15, 1.08, 34.08], [-4.28, 1.01, 34.09], [-2.34, 0.15, 33.32], [-6.45, 4.06, 33.97], [-0.66, 3.09, 32.63], [-3.76, 2.87, 32.68], [-8.13, 0.1, 31.88], [-5.12, 5.74, 32.39], [-2.0, 1.34, 31.19], [-6.36, 3.46, 31.47], [-4.37, 4.18, 31.19], [-8.35, 4.17, 30.98], [-2.09, 5.55, 29.25], [-6.32, 1.2, 30.68], [-4.16, 1.93, 29.55], [-0.0, 1.89, 29.43]], "relaxed_positions_A": [[-4.18, 0.16, 6.94], [-8.35, 3.34, 7.73], [-2.09, 4.47, 7.19], [-2.09, 2.92, 9.4], [-2.08, 5.86, 9.3], [-8.35, 1.43, 9.33], [-4.18, 0.01, 11.43], [-4.18, 2.97, 11.42], [-2.09, 4.44, 11.45], [-2.09, 2.95, 13.51], [-2.09, 0.0, 13.51], [-4.18, 1.48, 13.51], [0.0, 5.91, 15.6], [-4.18, 2.95, 15.6], [-2.09, 4.43, 15.6], [-2.09, 2.95, 17.69], [-2.09, 0.0, 17.69], [-4.18, 1.48, 17.69], [-4.18, 0.0, 19.78], [0.0, 2.95, 19.78], [-2.09, 4.43, 19.78], [-2.09, 2.95, 21.87], [-2.09, 5.91, 21.87], [0.0, 1.48, 21.87], [-4.2, 0.01, 23.98], [-4.2, 2.95, 23.98], [-2.1, 4.42, 23.93], [-2.11, 2.93, 26.04], [-2.11, 5.88, 26.01], [-4.2, 1.46, 26.06], [-3.81, 0.34, 28.63], [-4.24, 2.96, 28.15], [-2.12, 4.4, 28.08], [-8.35, 0.16, 6.94], [-4.18, 3.34, 7.73], [-6.27, 4.47, 7.19], [-6.27, 2.92, 9.4], [-6.26, 5.86, 9.3], [-4.17, 1.43, 9.33], [-8.36, 0.01, 11.43], [-8.35, 2.97, 11.42], [-6.27, 4.44, 11.45], [-6.27, 2.95, 13.51], [-6.27, 0.0, 13.51], [0.0, 1.48, 13.51], [-4.18, 5.91, 15.6], [0.0, 2.95, 15.6], [-6.27, 4.43, 15.6], [-6.27, 2.95, 17.69], [-6.27, 0.0, 17.69], [0.0, 1.48, 17.69], [0.0, 0.0, 19.78], [-4.18, 2.95, 19.78], [-6.27, 4.43, 19.78], [-6.27, 2.95, 21.87], [-6.27, 5.91, 21.87], [-4.18, 1.48, 21.87], [-8.36, 0.0, 23.97], [-8.36, 2.95, 23.98], [-6.28, 4.43, 23.96], [-6.29, 2.99, 26.12], [-6.29, -0.01, 26.14], [-8.37, 1.46, 26.05], [-0.43, 0.35, 28.6], [-8.34, 2.96, 28.11], [-6.3, 4.53, 28.22], [-4.4, 4.9, 53.51], [-8.29, 5.07, 53.43], [-2.2, 4.06, 52.85], [-6.48, 1.54, 52.89], [-0.04, 0.92, 52.43], [-4.33, 0.88, 52.75], [-2.11, 0.62, 52.34], [-6.33, 3.95, 52.41], [-0.43, 2.8, 51.55], [-3.71, 3.05, 51.17], [-8.05, 0.17, 50.56], [-4.63, 0.09, 50.72], [-2.25, 1.3, 49.86], [-6.26, 3.6, 49.83], [-4.26, 4.17, 49.54], [-0.1, 4.14, 49.5], [-2.28, 4.82, 49.21], [-6.29, 1.16, 49.18], [-3.87, 2.42, 48.35], [-0.61, 2.28, 48.21], [-4.78, 5.24, 47.76], [-8.04, 5.38, 47.63], [-2.2, 4.06, 46.77], [-6.49, 1.8, 46.71], [-0.12, 1.18, 46.44], [-4.3, 1.18, 46.44], [-2.11, 0.57, 46.17], [-6.39, 4.22, 46.12], [-0.55, 2.89, 45.26], [-3.81, 3.04, 45.13], [-7.99, 5.99, 44.68], [-4.73, 5.84, 44.54], [-2.22, 1.26, 43.68], [-6.28, 3.52, 43.63], [-4.3, 4.13, 43.36], [-0.12, 4.13, 43.36], [-2.31, 4.75, 43.09], [-6.38, 1.1, 43.04], [-3.87, 2.42, 42.18], [-0.61, 2.28, 42.04], [-4.78, 5.24, 41.6], [-8.04, 5.38, 41.46], [-2.2, 4.06, 40.6], [-6.49, 1.8, 40.54], [-0.12, 1.18, 40.28], [-4.3, 1.18, 40.27], [-2.11, 0.57, 40.01], [-6.39, 4.22, 39.95], [-0.55, 2.89, 39.09], [-3.81, 3.04, 38.96], [-7.99, 5.99, 38.51], [-4.73, 5.84, 38.37], [-2.22, 1.26, 37.51], [-6.28, 3.52, 37.46], [-4.3, 4.13, 37.19], [-0.12, 4.13, 37.19], [-2.31, 4.75, 36.92], [-6.38, 1.1, 36.87], [-3.87, 2.42, 36.01], [-0.61, 2.28, 35.87], [-4.78, 5.24, 35.43], [-8.04, 5.38, 35.29], [-2.19, 4.0, 34.44], [-6.39, 1.77, 34.33], [-0.13, 1.15, 34.05], [-4.26, 1.12, 34.08], [-2.15, 0.35, 33.48], [-6.39, 4.18, 33.91], [-0.61, 3.01, 32.64], [-3.7, 2.97, 32.67], [-7.97, 0.03, 32.1], [-4.88, 5.83, 32.28], [-2.09, 1.37, 31.18], [-6.33, 3.48, 31.5], [-4.35, 4.17, 31.08], [-8.31, 4.18, 31.0], [-2.11, 5.54, 29.33], [-6.32, 1.22, 30.71], [-4.17, 1.91, 29.58], [-0.06, 1.91, 29.54]], "largest_force_eV_per_A": 0.022}, "notes_on_the_results": {"warnings": ["The slab of LiAlSi carries a field, by which its levels are put 0.16 eV higher at the interface than in its middle. The values are less sure for that.", "In r²SCAN's narrower gaps the two crystals' bands overlap, so charge that passes between them may make the offsets too small.", "The joined cell has rearranged, moving an atom of O in SrBiO₃ by 1.6 Å, and another search could end elsewhere.", "The crystals have begun to react or mix, and the values include that. These atoms have lost at least half of their shortest bonds to their own crystal, and are bonded to the other: 1 O of SrBiO₃ (from Bi to Si)."]}, "run_times": ["structure search with the learned potential PET-MAD and D3 (146 atoms): 277 s on 16 vCPUs (Intel Xeon).", "r²SCAN+rVV10 potentials and edges of a bulk crystal in our DFT code, 2 runs (3 to 20 atoms): 9 s each on 16 vCPUs (AMD EPYC, Intel Xeon).", "HSE06 band edges of a bulk crystal in our DFT code (3 atoms): 5 s on 16 vCPUs (AMD EPYC).", "HSE06 band edges of a bulk crystal in our DFT code (20 atoms): 9 s on 60 vCPUs (AMD EPYC).", "r²SCAN+rVV10 relaxation of a slab in our DFT code, 5 runs (66 to 146 atoms): 27 to 277 s each on 16 vCPUs (AMD EPYC).", "r²SCAN+rVV10 single point of a slab in our DFT code, 5 runs (66 to 146 atoms): 19 to 187 s each on 16 vCPUs (AMD EPYC)."]}